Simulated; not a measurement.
{"material": "F-43m GaN(100) on Imma SiB₃(100)", "family": "junctions of semiconductors and insulators", "design": {"substrate": "SiB3", "film": "GaN F-43m", "fit": 1}, "method": "One abrupt interface between two stoichiometric slabs in vacuum, at 0 K, with the film strained to the substrate. Indices are on the axes of each space group's standard setting. Each crystal was relaxed beforehand in r²SCAN+rVV10 in VASP. The learned potential PET-MAD ranked its faces and endings, and with D3 chose the arrangement, and but for magnetic metals and some other magnets set the film's thinning and inner displacements and each slab's far face, which DFT holds as they are. r²SCAN+rVV10 in our DFT code (PAW, 480 eV, dipole correction) relaxed up to 6 Å on each side of the interface, and the same atoms of each slab alone, for up to three pairs of endings. The values are those of the pair with the highest work of separation less the cost of its two cuts, which is the potential's less what the bare slabs gain in DFT. Band edges are those of the unstrained bulk crystals in HSE06, plus any spin–orbit shift from r²SCAN in VASP, lined up by the atoms' potentials in each slab's middle, and followed to the interface along any field there.", "check_against_measurements": {"summary": "The valence offsets were compared with published measurements on 103 pairs, whatever face was measured, and the conduction offsets on 40, many of them derived from measured gaps. They were 0.91 and 0.93 eV off (root mean square). Half of the valence offsets were within 0.38 eV, but 19 missed by over 1 eV, and the worst by 3.9 eV. Sorted afterwards, those with a face that is said to be made neutral by a partly filled plane, or with a warning of a field, did no better than predicting no change, and those with a gap of over 6 eV were about 1.2 eV off. The work and the dipole are unchecked. About a fifth of the library was added after this comparison: most of its magnets, ordered alloys and semimetals, every crystal of over 24 atoms, and those with Pr, Nd or a noble gas.", "properties": {"valence offset": {"bar": "missed, with a mean error in a change of 0.92 eV, against a bar of 0.35 and 1.76 for predicting no change", "least_change_taken_as_resolved": "0.95 eV"}, "conduction offset": {"bar": "missed, with a mean error in a change of 0.70 eV, against a bar of 0.35 and 1.42 for predicting no change", "least_change_taken_as_resolved": "0.95 eV"}}}, "known_limit": "Our DFT code often warns that a k-mesh, which is shifted off Γ, lacks the crystal's symmetry. For 107 bulk crystals with that warning, the HSE06 gaps were within 0.1 eV of VASP's. Its effect on the slabs is untested.", "warnings": ["Only those faces of SiB₃ that have small cells were tried, so it may have one of lower energy.", "Nothing tests how far the two crystals would react in time, or whether this interface could be grown. Other faces, endings or oxygen contents can give very different values."], "caution": "Some of these results are doubtful; see the notes after them.", "substrate": {"formula": "SiB3", "space_group": "Imma", "lattice_lengths_A": [8.352, 12.542, 6.2], "face": "(100)", "cells_in_the_ending": 1, "outer_planes_before_relaxing": "Si₂, B₄ at 0.5 Å, B₄ at 1.0 Å, Si₄B₈ at 1.9 Å", "on_the_relaxed_bare_face": "each element's outermost atom lies at a depth of 0.0 Å for Si and 0.6 Å for B", "hse06_gap_eV": 2.19, "r2scan_rvv10_gap_without_spin_orbit_coupling_eV": 1.53, "spin_orbit_coupling_included": false, "bare_ionisation_energy_eV": 6.43, "bare_electron_affinity_eV": 4.24}, "film": {"formula": "GaN", "space_group": "F-43m", "lattice_lengths_A": [4.497, 4.497, 4.497], "face": "(100)", "cells_in_the_ending": 2, "outer_planes_before_relaxing": "N, Ga₂ at 1.1 Å, N₂ at 2.2 Å", "on_the_relaxed_bare_face": "each element's outermost atom lies at a depth of 0.0 Å for N and 1.1 Å for Ga", "note": "The lattice lengths are the unstrained crystal's, and the bare levels the strained film's.", "hse06_gap_eV": 3.0, "r2scan_rvv10_gap_without_spin_orbit_coupling_eV": 2.14, "spin_orbit_coupling_included": true, "bare_ionisation_energy_eV": 9.03, "bare_electron_affinity_eV": 6.03}, "fit": "8 cells of GaN(100) on 1 of SiB₃(100), with [011] along [001], in 77.8 Å² and 336 atoms; the film is strained by −1.4% and −2.5% in the plane and +2.1% along its normal", "values": {"valence_offset_eV": -0.66, "conduction_offset_eV": 0.15, "work_of_separation_J_per_m2": 4.9, "shortest_distance_across_A": 1.44, "interface_dipole_eV": 1.94, "alignment": "straddling (type I), with the lower conduction edge in SiB₃ and the higher valence edge in SiB₃"}, "standard_errors": {"work_of_separation_J_per_m2": 0.11, "valence_offset_eV": 0.16, "conduction_offset_eV": 0.16, "interface_dipole_eV": 0.15}, "definitions": {"valence_offset_eV": "The film's valence edge less the substrate's.", "conduction_offset_eV": "The film's conduction edge less the substrate's.", "work_of_separation_J_per_m2": "The energy to part the interface into two relaxed slabs, with the film still strained.", "shortest_distance_across_A": "The shortest distance between an atom of the substrate and one of the film.", "interface_dipole_eV": "How far joining raises the film's levels against the substrate's, from where a common vacuum level puts them.", "standard_errors": "Rough allowances for tied endings, a field in a slab, charge in r²SCAN's bands or a semimetal's gap on the k-mesh. They aren't statistical, and leave out the method's own error."}, "search": ["the learned potential PET-MAD, with D3's dispersion, relaxed 32 placings of 4 pairs of endings, and has a work of separation of 4.79 J/m² for this one", "SiB₃ ends, before relaxing and in one cell of its face, in Si₂, B₄ at 0.5 Å, B₄ at 1.0 Å, Si₄B₈ at 1.9 Å", "GaN(100) is made neutral by a partly filled outer plane, and ends, before relaxing and in 2 cells of its face, in N, Ga₂ at 1.1 Å, N₂ at 2.2 Å"], "other_endings": ["in the same DFT with SiB₃ ending in Si, Si at 0.3 Å, B₄ at 0.8 Å, B₄ at 1.3 Å (the cut goes through a plane of Si₂, and leaves it partly filled, with Si), which ranks 0.33 J/m² behind: valence offset −0.87 eV, conduction offset −0.06 eV, dipole +2.13 eV and work of separation 4.68 J/m², with a bare ionisation energy of 6.03 eV for SiB₃ and N–B nearest across (its joined cell's furthest atom, of N, moved 1.08 Å; less sure, for states deep in a bare slab's gap and the start of a reaction or of mixing)", "in the same DFT with SiB₃ ending in Si, Si at 0.3 Å, B₄ at 0.8 Å, B₄ at 1.3 Å (the cut goes through a plane of Si₂, and leaves it partly filled, with Si) and GaN ending in Ga, N₂ at 1.1 Å, Ga₂ at 2.2 Å, which ranks 1.18 J/m² behind: valence offset −0.97 eV, conduction offset −0.15 eV, dipole −1.72 eV and work of separation 3.55 J/m², with a bare ionisation energy of 6.03 eV for SiB₃, a bare ionisation energy of 5.28 eV for GaN and N–B nearest across (its joined cell's furthest atom, of Ga, moved 3.48 Å; less sure, for next to no gap in the joined cell and a rearranged joined cell)", "another pair of endings ties with the first, in this ranking or in the potential's alone, so its values could have come first"], "bonding": "shortest distance across 1.44 Å (N–B, the film's atom first); contacts within 1.17 times their covalent radii and 0.7 Å of both atoms' shortest: N–B 2.6 per nm² at 1.44 Å, N–Si 2.6 per nm² at 1.70 Å", "structure": {"cell_A": [[6.2, 0.0, 0.0], [0.0, 12.542, 0.0], [0.0, 0.0, 60.48]], "symbols": "Si Si B B B B B B B B Si Si Si Si B B B B B B B B B B B B B B B B Si Si Si Si B B B B B B B B Si Si Si Si B B B B B B B B B B B B B B B B Si Si Si Si B B B B B B B B Si Si Si Si B B B B B B B B B B B B B B B B Si Si Si Si B B B B B B B B Si Si Si Si B B B B B B B B B B B B B B B B Si Si Si Si B B B B B B B B Si Si Si Si B B B B B B B B B B B B B B B B Si Si Si Si B B B B B B B B Si Si Si Si B B B B B B B B B B B B B B B B Si Si N Ga Ga N N Ga Ga N N Ga Ga N N Ga Ga N N Ga Ga N N Ga Ga N N Ga Ga N N Ga Ga N N Ga Ga N N Ga Ga N N Ga Ga N N Ga Ga N N Ga Ga N N Ga Ga N N Ga Ga N N Ga Ga N N Ga Ga N N Ga Ga N N Ga Ga N N Ga Ga N N Ga Ga N N Ga Ga N N Ga Ga N N Ga Ga N N Ga Ga N N Ga Ga N N Ga Ga N N Ga Ga N N Ga Ga N N Ga Ga N N Ga Ga N N Ga Ga N N Ga Ga N N Ga Ga N N Ga Ga N N Ga Ga N", "substrate_atoms": 192, "positions_from_the_learned_potential_A": [[5.35, 9.39, 7.35], [0.88, 3.12, 7.37], [0.81, 6.32, 7.84], [5.39, 0.05, 7.84], [5.42, 6.2, 7.83], [0.79, 12.47, 7.84], [6.11, 7.73, 8.23], [0.09, 1.46, 8.23], [0.12, 4.79, 8.24], [6.09, 11.06, 8.24], [3.09, 4.28, 9.16], [3.13, 8.27, 9.13], [3.07, 1.99, 9.14], [3.11, 10.55, 9.16], [1.49, 5.44, 9.14], [4.73, 7.1, 9.13], [1.47, 0.83, 9.13], [4.71, 11.71, 9.14], [4.81, 5.24, 9.11], [1.42, 7.29, 9.11], [4.79, 1.02, 9.11], [1.39, 11.52, 9.12], [0.05, 4.85, 10.07], [6.15, 11.12, 10.07], [6.16, 7.69, 10.06], [0.03, 1.42, 10.06], [5.25, 6.22, 10.58], [0.95, 12.49, 10.58], [0.96, 6.32, 10.58], [5.24, 0.05, 10.58], [0.4, 3.13, 11.11], [5.81, 9.4, 11.11], [2.7, 3.13, 11.41], [3.5, 9.4, 11.4], [4.06, 0.03, 11.84], [2.14, 6.3, 11.84], [2.13, 12.51, 11.84], [4.07, 6.24, 11.84], [3.08, 1.41, 12.38], [3.12, 7.68, 12.38], [3.12, 11.13, 12.38], [3.08, 4.86, 12.38], [0.02, 10.6, 13.3], [6.18, 1.94, 13.3], [0.02, 8.21, 13.3], [6.18, 4.33, 13.3], [4.52, 11.67, 13.3], [1.68, 0.87, 13.3], [4.52, 7.14, 13.3], [1.68, 5.4, 13.3], [1.71, 11.61, 13.3], [4.49, 0.93, 13.3], [1.71, 7.21, 13.3], [4.49, 5.34, 13.3], [3.12, 11.13, 14.23], [3.08, 4.86, 14.23], [3.08, 1.41, 14.23], [3.12, 7.69, 14.23], [2.14, 12.52, 14.76], [4.06, 6.25, 14.76], [4.06, 0.02, 14.76], [2.14, 6.29, 14.76], [3.49, 9.41, 15.24], [2.71, 3.14, 15.24], [5.81, 9.41, 15.54], [0.39, 3.14, 15.54], [0.96, 6.29, 16.01], [5.24, 0.02, 16.01], [5.24, 6.25, 16.01], [0.96, 12.52, 16.01], [6.18, 7.69, 16.55], [0.02, 1.41, 16.55], [0.02, 4.86, 16.55], [6.18, 11.13, 16.55], [3.12, 4.33, 17.48], [3.08, 8.21, 17.48], [3.12, 1.94, 17.48], [3.08, 10.6, 17.48], [1.42, 5.4, 17.48], [4.78, 7.14, 17.48], [1.42, 0.87, 17.48], [4.78, 11.67, 17.48], [4.81, 5.34, 17.48], [1.39, 7.21, 17.48], [4.81, 0.93, 17.48], [1.39, 11.61, 17.48], [0.02, 4.86, 18.4], [6.18, 11.13, 18.4], [6.18, 7.69, 18.4], [0.02, 1.41, 18.4], [5.24, 6.25, 18.94], [0.96, 12.52, 18.94], [0.96, 6.29, 18.94], [5.24, 0.02, 18.94], [0.39, 3.14, 19.41], [5.81, 9.41, 19.41], [2.71, 3.14, 19.72], [3.49, 9.41, 19.72], [4.06, 0.02, 20.19], [2.14, 6.29, 20.19], [2.14, 12.52, 20.19], [4.06, 6.25, 20.19], [3.08, 1.41, 20.73], [3.12, 7.69, 20.73], [3.12, 11.13, 20.73], [3.08, 4.86, 20.73], [0.02, 10.6, 21.65], [6.18, 1.94, 21.65], [0.02, 8.21, 21.65], [6.18, 4.33, 21.65], [4.52, 11.67, 21.65], [1.68, 0.87, 21.65], [4.52, 7.14, 21.65], [1.68, 5.4, 21.65], [1.71, 11.61, 21.65], [4.49, 0.93, 21.65], [1.71, 7.21, 21.65], [4.49, 5.34, 21.65], [3.12, 11.13, 22.58], [3.08, 4.86, 22.58], [3.08, 1.41, 22.58], [3.12, 7.69, 22.58], [2.14, 12.52, 23.12], [4.06, 6.25, 23.12], [4.06, 0.02, 23.12], [2.14, 6.29, 23.12], [3.49, 9.41, 23.59], [2.71, 3.14, 23.59], [5.81, 9.41, 23.89], [0.39, 3.14, 23.89], [0.96, 6.29, 24.37], [5.24, 0.02, 24.37], [5.24, 6.25, 24.37], [0.96, 12.52, 24.37], [6.18, 7.69, 24.9], [0.02, 1.41, 24.9], [0.02, 4.86, 24.9], [6.18, 11.13, 24.9], [3.12, 4.33, 25.83], [3.08, 8.21, 25.83], [3.12, 1.94, 25.83], [3.08, 10.6, 25.83], [1.42, 5.4, 25.83], [4.78, 7.14, 25.83], [1.42, 0.87, 25.83], [4.78, 11.67, 25.83], [4.81, 5.34, 25.83], [1.39, 7.21, 25.83], [4.81, 0.93, 25.83], [1.39, 11.61, 25.83], [0.02, 4.86, 26.74], [6.18, 11.13, 26.74], [6.18, 7.69, 26.74], [0.02, 1.42, 26.74], [5.24, 6.25, 27.3], [0.97, 12.52, 27.28], [0.97, 6.29, 27.28], [5.25, 0.02, 27.3], [0.38, 3.14, 27.74], [5.82, 9.41, 27.75], [2.7, 3.13, 28.07], [3.51, 9.4, 28.07], [4.09, 0.01, 28.59], [2.14, 6.29, 28.52], [2.14, 12.52, 28.52], [4.09, 6.25, 28.59], [3.08, 1.4, 29.08], [3.11, 7.67, 29.08], [3.11, 11.14, 29.08], [3.08, 4.87, 29.08], [6.18, 10.55, 30.02], [6.17, 1.99, 30.02], [6.19, 8.27, 30.02], [6.17, 4.27, 30.02], [4.5, 11.66, 30.09], [1.63, 0.87, 29.94], [4.5, 7.15, 30.09], [1.63, 5.4, 29.94], [1.65, 11.62, 29.94], [4.48, 0.92, 30.08], [1.65, 7.19, 29.94], [4.48, 5.35, 30.08], [3.02, 11.13, 30.87], [2.99, 4.85, 30.87], [2.98, 1.42, 30.87], [3.02, 7.69, 30.87], [2.07, 12.53, 31.42], [3.91, 6.26, 31.55], [3.91, 0.01, 31.55], [2.07, 6.28, 31.42], [3.04, 9.41, 31.83], [3.01, 3.14, 31.84], [3.0, 4.84, 53.13], [4.79, 1.54, 51.9], [4.32, 4.68, 51.9], [4.56, 6.25, 50.77], [4.54, 3.12, 50.77], [3.0, 6.27, 49.61], [6.1, 6.25, 49.6], [3.0, 4.69, 48.48], [6.1, 4.69, 48.48], [4.55, 7.83, 47.32], [4.55, 4.69, 47.32], [4.55, 6.26, 46.18], [4.55, 3.13, 46.18], [6.1, 3.13, 45.03], [3.0, 3.13, 45.03], [3.0, 4.69, 43.89], [6.1, 4.69, 43.89], [4.55, 1.56, 42.73], [4.55, 4.69, 42.73], [4.55, 6.26, 41.59], [4.55, 3.13, 41.59], [3.0, 6.26, 40.44], [6.1, 6.26, 40.44], [3.0, 4.69, 39.3], [6.1, 4.69, 39.3], [4.55, 1.56, 38.15], [4.55, 4.69, 38.15], [4.56, 6.26, 37.02], [4.54, 3.13, 37.01], [6.07, 3.13, 35.84], [3.02, 3.13, 35.83], [3.01, 4.73, 34.74], [6.09, 4.71, 34.73], [1.45, 4.68, 33.59], [4.56, 4.8, 33.54], [4.48, 3.13, 32.67], [3.0, 11.11, 53.13], [4.79, 7.81, 51.9], [4.32, 10.95, 51.9], [4.56, 12.52, 50.77], [4.54, 9.39, 50.77], [3.0, 0.0, 49.61], [6.1, 12.52, 49.6], [3.0, 10.97, 48.48], [6.1, 10.96, 48.48], [4.55, 1.56, 47.32], [4.55, 10.96, 47.32], [4.55, 12.53, 46.18], [4.55, 9.4, 46.18], [6.1, 9.4, 45.03], [3.0, 9.4, 45.03], [3.0, 10.96, 43.89], [6.1, 10.96, 43.89], [4.55, 7.83, 42.73], [4.55, 10.96, 42.73], [4.55, 12.53, 41.59], [4.55, 9.4, 41.59], [3.0, 12.53, 40.44], [6.1, 12.53, 40.44], [3.0, 10.96, 39.3], [6.1, 10.96, 39.3], [4.55, 7.83, 38.15], [4.55, 10.97, 38.15], [4.56, 12.53, 37.02], [4.55, 9.4, 37.02], [6.08, 9.4, 35.85], [3.02, 9.4, 35.84], [3.02, 10.99, 34.75], [6.1, 10.98, 34.74], [1.46, 10.93, 33.59], [4.57, 11.06, 33.56], [4.51, 9.4, 32.67], [6.1, 7.98, 53.13], [1.69, 4.68, 51.9], [1.22, 7.81, 51.9], [1.46, 9.39, 50.77], [1.44, 6.25, 50.77], [6.1, 9.41, 49.61], [3.0, 9.38, 49.6], [6.1, 7.83, 48.48], [3.0, 7.83, 48.48], [1.45, 10.96, 47.32], [1.45, 7.83, 47.32], [1.45, 9.4, 46.18], [1.45, 6.26, 46.18], [3.0, 6.26, 45.03], [6.1, 6.26, 45.03], [6.1, 7.83, 43.89], [3.0, 7.83, 43.89], [1.45, 4.69, 42.73], [1.45, 7.83, 42.73], [1.45, 9.4, 41.59], [1.45, 6.26, 41.59], [6.1, 9.4, 40.44], [3.0, 9.4, 40.44], [6.1, 7.83, 39.3], [3.0, 7.83, 39.3], [1.45, 4.69, 38.14], [1.45, 7.84, 38.15], [1.45, 9.4, 36.99], [1.45, 6.26, 37.03], [2.99, 6.26, 35.89], [6.11, 6.26, 35.87], [6.1, 7.82, 34.74], [3.02, 7.8, 34.75], [4.57, 7.72, 33.55], [1.46, 7.87, 33.59], [1.27, 6.28, 32.6], [6.1, 1.71, 53.13], [1.69, 10.95, 51.9], [1.22, 1.54, 51.9], [1.46, 3.12, 50.77], [1.44, 12.52, 50.77], [6.1, 3.14, 49.61], [3.0, 3.11, 49.6], [6.1, 1.56, 48.48], [3.0, 1.55, 48.48], [1.45, 4.69, 47.32], [1.45, 1.56, 47.32], [1.45, 3.13, 46.18], [1.45, 12.53, 46.18], [3.0, 12.53, 45.03], [6.1, 12.53, 45.03], [6.1, 1.56, 43.89], [3.0, 1.56, 43.89], [1.45, 10.96, 42.73], [1.45, 1.56, 42.73], [1.45, 3.13, 41.59], [1.45, 12.53, 41.59], [6.1, 3.13, 40.44], [3.0, 3.13, 40.44], [6.1, 1.56, 39.3], [3.0, 1.56, 39.3], [1.45, 10.96, 38.14], [1.45, 1.57, 38.14], [1.45, 3.13, 36.98], [1.45, 12.53, 37.03], [2.99, 12.54, 35.88], [6.11, 12.54, 35.87], [6.08, 1.55, 34.73], [3.01, 1.53, 34.74], [4.56, 1.44, 33.53], [1.45, 1.58, 33.59], [1.27, 12.53, 32.6]], "relaxed_positions_A": [[5.35, 9.39, 7.35], [0.88, 3.12, 7.37], [0.81, 6.32, 7.84], [5.39, 0.05, 7.84], [5.42, 6.2, 7.83], [0.79, 12.47, 7.84], [6.11, 7.73, 8.23], [0.09, 1.46, 8.23], [0.12, 4.79, 8.24], [6.09, 11.06, 8.24], [3.09, 4.28, 9.16], [3.13, 8.27, 9.13], [3.07, 1.99, 9.14], [3.11, 10.55, 9.16], [1.49, 5.44, 9.14], [4.73, 7.1, 9.13], [1.47, 0.83, 9.13], [4.71, 11.71, 9.14], [4.81, 5.24, 9.11], [1.42, 7.29, 9.11], [4.79, 1.02, 9.11], [1.39, 11.52, 9.12], [0.05, 4.85, 10.07], [6.15, 11.12, 10.07], [6.16, 7.69, 10.06], [0.03, 1.42, 10.06], [5.25, 6.22, 10.58], [0.95, 12.49, 10.58], [0.96, 6.32, 10.58], [5.24, 0.05, 10.58], [0.4, 3.13, 11.11], [5.81, 9.4, 11.11], [2.7, 3.13, 11.41], [3.5, 9.4, 11.4], [4.06, 0.03, 11.84], [2.14, 6.3, 11.84], [2.13, 12.51, 11.84], [4.07, 6.24, 11.84], [3.08, 1.41, 12.38], [3.12, 7.68, 12.38], [3.12, 11.13, 12.38], [3.08, 4.86, 12.38], [0.02, 10.6, 13.3], [6.18, 1.94, 13.3], [0.02, 8.21, 13.3], [6.18, 4.33, 13.3], [4.52, 11.67, 13.3], [1.68, 0.87, 13.3], [4.52, 7.14, 13.3], [1.68, 5.4, 13.3], [1.71, 11.61, 13.3], [4.49, 0.93, 13.3], [1.71, 7.21, 13.3], [4.49, 5.34, 13.3], [3.12, 11.13, 14.23], [3.08, 4.86, 14.23], [3.08, 1.41, 14.23], [3.12, 7.69, 14.23], [2.14, 12.52, 14.76], [4.06, 6.25, 14.76], [4.06, 0.02, 14.76], [2.14, 6.29, 14.76], [3.49, 9.41, 15.24], [2.71, 3.14, 15.24], [5.81, 9.41, 15.54], [0.39, 3.14, 15.54], [0.96, 6.29, 16.01], [5.24, 0.02, 16.01], [5.24, 6.25, 16.01], [0.96, 12.52, 16.01], [6.18, 7.69, 16.55], [0.02, 1.41, 16.55], [0.02, 4.86, 16.55], [6.18, 11.13, 16.55], [3.12, 4.33, 17.48], [3.08, 8.21, 17.48], [3.12, 1.94, 17.48], [3.08, 10.6, 17.48], [1.42, 5.4, 17.48], [4.78, 7.14, 17.48], [1.42, 0.87, 17.48], [4.78, 11.67, 17.48], [4.81, 5.34, 17.48], [1.39, 7.21, 17.48], [4.81, 0.93, 17.48], [1.39, 11.61, 17.48], [0.02, 4.86, 18.4], [6.18, 11.13, 18.4], [6.18, 7.69, 18.4], [0.02, 1.41, 18.4], [5.24, 6.25, 18.94], [0.96, 12.52, 18.94], [0.96, 6.29, 18.94], [5.24, 0.02, 18.94], [0.39, 3.14, 19.41], [5.81, 9.41, 19.41], [2.71, 3.14, 19.72], [3.49, 9.41, 19.72], [4.06, 0.02, 20.19], [2.14, 6.29, 20.19], [2.14, 12.52, 20.19], [4.06, 6.25, 20.19], [3.08, 1.41, 20.73], [3.12, 7.69, 20.73], [3.12, 11.13, 20.73], [3.08, 4.86, 20.73], [0.02, 10.6, 21.65], [6.18, 1.94, 21.65], [0.02, 8.21, 21.65], [6.18, 4.33, 21.65], [4.52, 11.67, 21.65], [1.68, 0.87, 21.65], [4.52, 7.14, 21.65], [1.68, 5.4, 21.65], [1.71, 11.61, 21.65], [4.49, 0.93, 21.65], [1.71, 7.21, 21.65], [4.49, 5.34, 21.65], [3.12, 11.13, 22.58], [3.08, 4.86, 22.58], [3.08, 1.41, 22.58], [3.12, 7.69, 22.58], [2.14, 12.52, 23.12], [4.06, 6.25, 23.12], [4.06, 0.02, 23.12], [2.14, 6.29, 23.12], [3.49, 9.41, 23.59], [2.71, 3.14, 23.59], [5.81, 9.41, 23.89], [0.39, 3.14, 23.89], [0.96, 6.29, 24.37], [5.24, 0.02, 24.37], [5.24, 6.25, 24.37], [0.96, 12.52, 24.37], [6.18, 7.69, 24.9], [0.02, 1.41, 24.9], [0.02, 4.86, 24.9], [6.18, 11.13, 24.9], [3.12, 4.33, 25.83], [3.08, 8.21, 25.83], [3.12, 1.94, 25.83], [3.08, 10.6, 25.83], [1.42, 5.4, 25.83], [4.78, 7.14, 25.83], [1.42, 0.87, 25.83], [4.78, 11.67, 25.83], [4.81, 5.34, 25.83], [1.39, 7.21, 25.83], [4.81, 0.93, 25.83], [1.39, 11.61, 25.83], [0.02, 4.85, 26.74], [6.18, 11.12, 26.74], [6.18, 7.69, 26.74], [0.02, 1.42, 26.74], [5.25, 6.25, 27.31], [0.96, 12.52, 27.28], [0.96, 6.29, 27.28], [5.25, 0.02, 27.31], [0.37, 3.14, 27.76], [5.82, 9.41, 27.75], [2.7, 3.13, 28.08], [3.5, 9.41, 28.09], [4.09, 0.01, 28.59], [2.13, 6.29, 28.53], [2.13, 12.53, 28.53], [4.09, 6.26, 28.59], [3.08, 1.4, 29.09], [3.1, 7.67, 29.09], [3.1, 11.14, 29.09], [3.08, 4.87, 29.09], [6.17, 10.54, 30.04], [6.16, 2.0, 30.03], [6.17, 8.27, 30.04], [6.16, 4.27, 30.03], [4.51, 11.66, 30.1], [1.62, 0.88, 29.96], [4.51, 7.16, 30.1], [1.62, 5.39, 29.96], [1.64, 11.62, 29.96], [4.49, 0.92, 30.09], [1.63, 7.19, 29.96], [4.49, 5.35, 30.09], [3.01, 11.12, 30.89], [2.99, 4.86, 30.89], [2.99, 1.41, 30.89], [3.01, 7.69, 30.89], [2.08, 12.53, 31.44], [3.91, 6.26, 31.54], [3.91, 0.01, 31.54], [2.08, 6.28, 31.44], [3.02, 9.4, 31.87], [2.99, 3.13, 31.87], [3.01, 4.85, 53.19], [4.8, 1.55, 51.97], [4.33, 4.68, 51.97], [4.57, 6.26, 50.84], [4.55, 3.12, 50.84], [3.01, 6.28, 49.68], [6.11, 6.25, 49.67], [3.01, 4.7, 48.55], [6.11, 4.7, 48.54], [4.56, 7.83, 47.39], [4.56, 4.7, 47.39], [4.56, 6.27, 46.25], [4.56, 3.13, 46.25], [6.11, 3.13, 45.09], [3.01, 3.13, 45.09], [3.01, 4.7, 43.95], [6.11, 4.7, 43.95], [4.56, 1.56, 42.8], [4.56, 4.7, 42.8], [4.56, 6.27, 41.66], [4.56, 3.13, 41.66], [3.01, 6.27, 40.5], [6.11, 6.27, 40.5], [3.01, 4.7, 39.36], [6.11, 4.7, 39.36], [4.56, 1.57, 38.21], [4.56, 4.7, 38.21], [4.57, 6.27, 37.08], [4.55, 3.13, 37.08], [6.08, 3.13, 35.9], [3.02, 3.13, 35.88], [3.02, 4.73, 34.8], [6.1, 4.71, 34.79], [1.46, 4.7, 33.65], [4.58, 4.81, 33.59], [4.46, 3.13, 32.72], [3.01, 11.12, 53.19], [4.8, 7.82, 51.97], [4.33, 10.95, 51.97], [4.57, 12.53, 50.84], [4.55, 9.39, 50.84], [3.01, 0.01, 49.68], [6.11, 12.52, 49.67], [3.01, 10.97, 48.55], [6.11, 10.97, 48.54], [4.56, 1.56, 47.39], [4.56, 10.97, 47.39], [4.56, 12.54, 46.25], [4.56, 9.4, 46.25], [6.11, 9.4, 45.09], [3.01, 9.4, 45.09], [3.01, 10.97, 43.95], [6.11, 10.97, 43.95], [4.56, 7.83, 42.8], [4.56, 10.97, 42.8], [4.56, 12.54, 41.66], [4.56, 9.4, 41.66], [3.01, 12.54, 40.5], [6.11, 12.54, 40.5], [3.01, 10.97, 39.36], [6.11, 10.97, 39.36], [4.56, 7.83, 38.21], [4.56, 10.97, 38.21], [4.57, 12.54, 37.08], [4.55, 9.4, 37.08], [6.09, 9.4, 35.91], [3.03, 9.4, 35.89], [3.03, 11.0, 34.8], [6.11, 10.98, 34.8], [1.47, 10.95, 33.65], [4.59, 11.07, 33.61], [4.49, 9.4, 32.72], [6.11, 7.98, 53.19], [1.7, 4.68, 51.97], [1.23, 7.82, 51.97], [1.47, 9.39, 50.84], [1.45, 6.26, 50.84], [6.11, 9.41, 49.68], [3.01, 9.39, 49.67], [6.11, 7.84, 48.55], [3.01, 7.83, 48.54], [1.46, 10.97, 47.39], [1.46, 7.83, 47.39], [1.46, 9.4, 46.25], [1.46, 6.27, 46.25], [3.01, 6.27, 45.09], [6.11, 6.27, 45.09], [6.11, 7.83, 43.95], [3.01, 7.83, 43.95], [1.46, 4.7, 42.8], [1.46, 7.83, 42.8], [1.46, 9.4, 41.66], [1.46, 6.27, 41.66], [6.11, 9.4, 40.5], [3.01, 9.4, 40.5], [6.11, 7.83, 39.36], [3.01, 7.83, 39.36], [1.46, 4.69, 38.2], [1.46, 7.84, 38.2], [1.46, 9.4, 37.05], [1.46, 6.27, 37.1], [3.0, 6.27, 35.94], [6.13, 6.27, 35.93], [6.11, 7.83, 34.8], [3.03, 7.81, 34.8], [4.59, 7.73, 33.6], [1.46, 7.86, 33.65], [1.27, 6.28, 32.64], [6.11, 1.71, 53.19], [1.7, 10.95, 51.97], [1.23, 1.55, 51.97], [1.47, 3.12, 50.84], [1.45, 12.53, 50.84], [6.11, 3.14, 49.68], [3.01, 3.12, 49.67], [6.11, 1.56, 48.55], [3.01, 1.56, 48.54], [1.46, 4.7, 47.39], [1.46, 1.56, 47.39], [1.46, 3.13, 46.25], [1.46, 12.54, 46.25], [3.01, 12.54, 45.09], [6.11, 12.54, 45.09], [6.11, 1.56, 43.95], [3.01, 1.56, 43.95], [1.46, 10.97, 42.8], [1.46, 1.56, 42.8], [1.46, 3.13, 41.66], [1.46, 12.54, 41.66], [6.11, 3.13, 40.5], [3.01, 3.13, 40.5], [6.11, 1.56, 39.36], [3.01, 1.56, 39.36], [1.46, 10.96, 38.2], [1.46, 1.57, 38.2], [1.46, 3.13, 37.05], [1.46, 12.54, 37.1], [3.0, 12.54, 35.94], [6.13, 12.54, 35.93], [6.1, 1.56, 34.79], [3.02, 1.53, 34.79], [4.58, 1.45, 33.59], [1.46, 1.56, 33.65], [1.27, 12.52, 32.64]], "largest_force_eV_per_A": 0.027}, "notes_on_the_results": {"warnings": ["The slab of SiB₃ carries a field, by which its levels are put 0.60 eV higher at the interface than in its middle. The values are less sure for that.", "Alone, the slab of SiB₃ has states deep in its gap, as a face that isn't fully reconstructed does. Its bare levels, the dipole and the work may therefore be far from a real surface's, and so may the line-up where the crystals hardly bond.", "The slab of GaN carries a field, by which its levels are put 0.48 eV higher at the interface than in its middle. The values are less sure for that.", "Alone, the slab of GaN has states deep in its gap, as a face that isn't fully reconstructed does. Its bare levels, the dipole and the work may therefore be far from a real surface's, and so may the line-up where the crystals hardly bond.", "The joined cell has next to no gap in r²SCAN, so the offsets depend on how the states there are filled."]}, "run_times": ["structure search with the learned potential PET-MAD and D3 (336 atoms): 934 s on 16 vCPUs (Intel Xeon).", "r²SCAN+rVV10 potentials and edges of a bulk crystal in our DFT code, 2 runs (2 to 32 atoms): 6 to 14 s each on 16 vCPUs (AMD EPYC).", "HSE06 band edges of a bulk crystal in our DFT code, 2 runs (2 to 32 atoms): 4 to 16 s each on 16 vCPUs (AMD EPYC, Intel Xeon).", "r²SCAN+rVV10 relaxation of a slab in our DFT code, 7 runs (144 to 336 atoms): 226 to 3,582 s each on 16 vCPUs (Intel Xeon).", "r²SCAN+rVV10 single point of a slab in our DFT code, 7 runs (144 to 336 atoms): 102 to 695 s each on 16 vCPUs (Intel Xeon)."]}